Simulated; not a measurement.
{"material": "P6₂22 NbSi₂(0001) on P6₃/mmc K₃Sb(10-10)", "family": "metals on semiconductors and insulators", "design": {"substrate": "K3Sb", "film": "NbSi2", "fit": 1}, "method": "One abrupt interface between two stoichiometric slabs in vacuum, at 0 K, with the film strained to the substrate. Indices are on the axes of each space group's standard setting. Each crystal was relaxed beforehand in r²SCAN+rVV10 in VASP. The learned potential PET-MAD ranked its faces and endings, and with D3 chose the arrangement, and but for magnetic metals and some other magnets set the film's thinning and inner displacements and each slab's far face, which DFT holds as they are. r²SCAN+rVV10 in our DFT code (PAW, 480 eV, dipole correction) relaxed up to 6 Å on each side of the interface, and the same atoms of each slab alone, for up to three pairs of endings. The values are those of the pair with the highest work of separation less the cost of its two cuts, which is the potential's less what the bare slabs gain in DFT. Band edges are those of the unstrained bulk crystals in HSE06, plus any spin–orbit shift from r²SCAN in VASP, lined up by the atoms' potentials in each slab's middle, and followed to the interface along any field there.", "check_against_measurements": {"summary": "The barriers were compared with published measurements on 249 pairs, whatever face was measured and with a pair's two barriers related by its measured gap, and were 0.45 eV off for electrons and 0.53 for holes (root mean square), with the largest misses on wide gaps. Their differences between two substrates under one metal beat predicting none, though for electrons only narrowly without the gaps of over 5 eV, but those between two metals on one substrate didn't: they were 0.44 eV off against 0.38, though 70% of those measured at 0.2 eV or more had the right sign. The works were compared with those of 62 pairs, mostly from liquid drops on ceramics or glass and then raised by 28% (the median by which the solid metals' calculated surface energies exceed their liquids' measured surface tensions), and were 0.76 J/m² too high on average, most of all on nitrides, SiC and diamond, and their differences were worse than predicting none (1.04 against 0.54 J/m²). The dipole is unchecked. Where two metals' barriers were calculated to differ by 0.65 eV or more, the measured difference was typically a third of that, so a ranking of metals is the calculation's, and may not hold in real contacts. The 25 electron barriers that were calculated at 0.6 eV or less, with 1.5 eV or more for holes, were 0.5 eV too low on average. About a fifth of the library was added after this comparison: most of its magnets, ordered alloys and semimetals, every crystal of over 24 atoms, and those with Pr, Nd or a noble gas. Eleven electron barriers with those metals, seven of them Cr's, were then 0.77 eV off, or 0.43 without Cr on BN, which was 2.2 eV too low. Three more were stopped unfinished.", "properties": {"electron barrier": {"bar": "missed, with an error in a change of substrate of 0.63 eV, against a bar of 0.40 and 1.31 for predicting no change", "least_change_taken_as_resolved": "0.65 eV"}, "hole barrier": {"bar": "missed, with an error in a change of substrate of 0.80 eV, against a bar of 0.40 and 1.71 for predicting no change", "least_change_taken_as_resolved": "0.8 eV"}}, "failed": {"a barrier's change between two metals on one substrate": "an error of 0.44 eV, against a bar of 0.40 and 0.38 for predicting no change", "work of separation": "an error in a change of 1.04 J/m², against a bar of 0.45 and 0.54 for predicting no change"}}, "known_limit": "Against measurements of liquid metals on crystals with a gap, this method's works of separation did worse than predicting no change. They are those of ideal, clean faces, and can be many times the measured ones, above all on diamond, SiC and nitrides.", "warnings": ["Nothing tests how far the two crystals would react in time, or whether this interface could be grown. Other faces, endings or oxygen contents can give very different values."], "caution": "Some of these results are doubtful; see the notes after them.", "substrate": {"formula": "K3Sb", "space_group": "P6_3/mmc", "lattice_lengths_A": [6.03, 6.03, 10.693], "face": "(10-10)", "cells_in_the_ending": 1, "outer_planes_before_relaxing": "K, K₂Sb at 1.7 Å (the cut goes through a plane of K₂, and leaves it partly filled, with K)", "on_the_relaxed_bare_face": "each element's outermost atom lies at a depth of 0.0 Å for K and 1.8 Å for Sb", "hse06_gap_eV": 0.87, "r2scan_rvv10_gap_without_spin_orbit_coupling_eV": 0.79, "spin_orbit_coupling_included": true, "bare_ionisation_energy_eV": 2.59, "bare_electron_affinity_eV": 1.72}, "film": {"formula": "NbSi2", "space_group": "P6_222", "lattice_lengths_A": [4.785, 4.785, 6.576], "face": "(0001)", "cells_in_the_ending": 1, "outer_planes_before_relaxing": "NbSi₂, NbSi₂ at 2.2 Å", "on_the_relaxed_bare_face": "each element's outermost atom lies at a depth of 0.0 Å for Si and 0.1 Å for Nb", "note": "The lattice lengths are the unstrained crystal's, and the bare levels the strained film's.", "bare_work_function_eV": 3.94}, "fit": "7 cells of NbSi₂(0001) on 2 of K₃Sb(10-10), with [1-540] along [1-210], in 129.0 Å² and 206 atoms; the film is strained by −2.5% and −4.7% in the plane and +1.6% along its normal", "values": {"electron_barrier_eV": -0.09, "hole_barrier_eV": 0.96, "work_of_separation_J_per_m2": 0.79, "shortest_distance_across_A": 2.75, "interface_dipole_eV": 2.31}, "standard_errors": {"electron_barrier_eV": 0.2, "hole_barrier_eV": 0.2, "interface_dipole_eV": 0.2}, "definitions": {"electron_barrier_eV": "The substrate's conduction edge less the Fermi level.", "hole_barrier_eV": "The Fermi level less the substrate's valence edge.", "work_of_separation_J_per_m2": "The energy to part the interface into two relaxed slabs, with the film still strained.", "shortest_distance_across_A": "The shortest distance between an atom of the substrate and one of the film.", "interface_dipole_eV": "How far joining raises the film's levels against the substrate's, from where a common vacuum level puts them.", "standard_errors": "Rough allowances for tied endings, a field in a slab, charge in r²SCAN's bands or a semimetal's gap on the k-mesh. They aren't statistical, and leave out the method's own error."}, "search": ["the learned potential PET-MAD, with D3's dispersion, relaxed 32 placings, and has a work of separation of 0.91 J/m² for this one", "K₃Sb ends, before relaxing and in one cell of its face, in K, K₂Sb at 1.7 Å (the cut goes through a plane of K₂, and leaves it partly filled, with K)", "NbSi₂ ends, before relaxing and in one cell of its face, in NbSi₂, NbSi₂ at 2.2 Å", "NbSi₂ is chiral, and the search may have laid it in either hand"], "other_endings": [], "bonding": "shortest distance across 2.75 Å (Si–Sb, the film's atom first); contacts within 1.17 times their covalent radii and 0.7 Å of both atoms' shortest: Si–Sb 0.8 per nm² at 2.75 Å, Si–K 10.9 per nm² at 3.00–3.59 Å, Nb–Sb 2.3 per nm² at 3.18–3.24 Å, Nb–K 3.1 per nm² at 3.57–3.99 Å", "structure": {"cell_A": [[-12.06, 0.0, 0.0], [-6.03, -10.693, 0.0], [0.0, 0.0, 51.84]], "symbols": "K K K Sb K K Sb K K K K Sb K K Sb K K K K Sb K K Sb K K K K Sb K K Sb K K K K Sb K K Sb K K K K Sb K K Sb K K K K Sb K K Sb K K K K Sb K K Sb K K K K Sb K K Sb K K K K Sb K K Sb K Nb Si Si Nb Si Si Nb Si Si Nb Si Si Nb Si Si Nb Si Si Nb Si Si Nb Si Si Nb Si Si Nb Si Si Nb Si Si Nb Si Si Nb Si Si Nb Si Si Nb Si Si Nb Si Si Nb Si Si Nb Si Si Nb Si Si Nb Si Si Nb Si Si Nb Si Si Nb Si Si Nb Si Si Nb Si Si Nb Si Si Nb Si Si Nb Si Si Nb Si Si Nb Si Si Nb Si Si Nb Si Si Nb Si Si Nb Si Si Nb Si Si Nb Si Si Nb Si Si Nb Si Si Nb Si Si Nb Si Si Nb Si Si Nb Si Si", "substrate_atoms": 80, "positions_from_the_learned_potential_A": [[-9.04, -2.66, 6.52], [-6.03, -6.17, 8.26], [-6.03, -9.87, 8.26], [-6.03, -2.67, 8.35], [-9.05, -4.46, 10.03], [-9.05, -0.89, 10.04], [-9.05, -8.02, 9.85], [-12.06, -2.68, 11.81], [-12.06, -8.02, 11.69], [-9.05, -6.23, 13.5], [-9.05, -9.81, 13.5], [-9.05, -2.67, 13.5], [-12.06, -4.46, 15.24], [-12.06, -0.89, 15.24], [-12.06, -8.02, 15.24], [-9.05, -2.67, 16.98], [-9.05, -8.02, 16.98], [-6.03, -6.23, 18.72], [-6.03, -9.81, 18.72], [-6.03, -2.67, 18.72], [-9.05, -4.46, 20.46], [-9.05, -0.89, 20.46], [-9.05, -8.02, 20.46], [-12.06, -2.67, 22.2], [-12.06, -8.02, 22.2], [-9.05, -6.23, 23.94], [-9.05, -9.81, 23.94], [-9.05, -2.67, 23.94], [-12.06, -4.46, 25.68], [-12.06, -0.89, 25.68], [-12.06, -8.02, 25.68], [-9.09, -3.02, 27.45], [-9.11, -8.09, 27.59], [-6.11, -6.46, 29.27], [-16.65, -9.84, 28.19], [-6.06, -2.6, 29.04], [-8.86, -4.26, 31.13], [-8.19, -0.76, 31.24], [-8.57, -7.88, 31.93], [-11.77, -8.55, 31.28], [-3.01, -2.66, 6.52], [-12.06, -6.17, 8.26], [-12.06, -9.87, 8.26], [-12.06, -2.67, 8.35], [-3.02, -4.46, 10.03], [-3.02, -0.89, 10.04], [-15.08, -8.02, 9.85], [-6.03, -2.68, 11.81], [-6.03, -8.02, 11.69], [-15.08, -6.23, 13.5], [-15.08, -9.81, 13.5], [-3.02, -2.67, 13.5], [-6.03, -4.46, 15.24], [-6.03, -0.89, 15.24], [-6.03, -8.02, 15.24], [-3.02, -2.67, 16.98], [-15.08, -8.02, 16.98], [-12.06, -6.23, 18.72], [-12.06, -9.81, 18.72], [-12.06, -2.67, 18.72], [-3.02, -4.46, 20.46], [-3.02, -0.89, 20.46], [-15.08, -8.02, 20.46], [-6.03, -2.67, 22.2], [-6.03, -8.02, 22.2], [-15.08, -6.23, 23.94], [-15.08, -9.81, 23.94], [-3.02, -2.67, 23.94], [-6.03, -4.46, 25.68], [-6.03, -0.89, 25.68], [-6.03, -8.02, 25.68], [-3.0, -2.32, 27.46], [-14.57, -6.51, 27.73], [-12.61, -4.99, 31.05], [-12.92, -9.87, 28.42], [-12.02, -2.31, 29.06], [-4.15, -4.46, 31.26], [-2.98, -0.97, 31.05], [-15.06, -7.88, 30.96], [-17.76, -10.22, 31.29], [-11.78, -2.54, 45.28], [-10.92, -5.08, 45.31], [-13.52, -4.58, 45.32], [-12.22, -4.83, 43.06], [-13.09, -2.23, 43.09], [-11.35, -7.43, 43.09], [-10.5, -6.36, 40.87], [-11.3, -3.82, 40.87], [-13.14, -5.84, 40.87], [-11.79, -2.54, 38.67], [-10.9, -5.05, 38.66], [-13.54, -4.63, 38.66], [-12.22, -4.84, 36.45], [-13.1, -2.24, 36.45], [-11.34, -7.42, 36.42], [-10.43, -6.41, 34.22], [-11.32, -3.86, 34.16], [-13.06, -5.86, 34.17], [-4.89, -8.65, 45.28], [-10.06, -0.5, 45.31], [-6.62, -10.69, 45.32], [-11.36, -0.25, 43.06], [-6.2, -8.34, 43.09], [-10.49, -2.85, 43.09], [-9.64, -1.78, 40.87], [-16.47, -9.93, 40.87], [-12.28, -1.26, 40.87], [-4.9, -8.65, 38.65], [-10.03, -0.46, 38.66], [-0.63, -0.04, 38.67], [-11.36, -0.24, 36.47], [-6.19, -8.33, 36.42], [-10.48, -2.85, 36.45], [-9.68, -1.77, 34.3], [-16.55, -9.92, 34.21], [-12.27, -1.24, 34.21], [-7.48, -1.01, 45.28], [-6.61, -3.55, 45.31], [-9.21, -3.05, 45.32], [-7.91, -3.3, 43.06], [-8.78, -0.7, 43.09], [-7.04, -5.9, 43.09], [-6.19, -4.83, 40.87], [-6.99, -2.29, 40.87], [-8.83, -4.32, 40.87], [-7.49, -1.01, 38.67], [-6.58, -3.52, 38.67], [-9.24, -3.09, 38.66], [-7.92, -3.3, 36.48], [-8.81, -0.7, 36.45], [-7.02, -5.88, 36.47], [-6.16, -4.8, 34.31], [-7.07, -2.3, 34.17], [-8.78, -4.31, 34.26], [-12.64, -7.12, 45.28], [-11.78, -9.66, 45.31], [-14.38, -9.16, 45.32], [-13.08, -9.41, 43.06], [-13.95, -6.81, 43.09], [-6.18, -1.32, 43.09], [-5.33, -0.25, 40.87], [-12.16, -8.4, 40.87], [-14.0, -10.43, 40.87], [-12.65, -7.12, 38.65], [-11.75, -9.62, 38.66], [-14.41, -9.2, 38.67], [-13.09, -9.41, 36.47], [-13.97, -6.84, 36.36], [-6.18, -1.32, 36.46], [-5.35, -0.27, 34.3], [-12.21, -8.39, 34.27], [-13.97, -10.47, 34.25], [-9.2, -10.18, 45.28], [-2.3, -2.02, 45.31], [-4.9, -1.52, 45.32], [-3.6, -1.78, 43.06], [-10.5, -9.87, 43.09], [-2.73, -4.38, 43.09], [-1.88, -3.3, 40.87], [-2.69, -0.76, 40.87], [-4.52, -2.79, 40.87], [-9.2, -10.17, 38.67], [-2.28, -1.99, 38.66], [-4.93, -1.56, 38.67], [-3.61, -1.78, 36.47], [-10.53, -9.89, 36.46], [-2.72, -4.38, 36.44], [-13.92, -3.3, 34.28], [-2.73, -0.76, 34.24], [-4.46, -2.77, 34.19], [-8.34, -5.59, 45.28], [-7.47, -8.13, 45.31], [-10.07, -7.63, 45.32], [-8.77, -7.89, 43.06], [-9.64, -5.29, 43.09], [-7.9, -10.49, 43.09], [-7.05, -9.42, 40.87], [-7.85, -6.87, 40.87], [-9.69, -8.9, 40.87], [-8.35, -5.6, 38.67], [-7.45, -8.1, 38.63], [-10.09, -7.68, 38.65], [-8.77, -7.89, 36.4], [-9.66, -5.3, 36.43], [-7.89, -10.49, 36.45], [-7.1, -9.37, 34.27], [-7.78, -6.74, 34.19], [-9.73, -9.03, 34.18], [-4.03, -4.07, 45.28], [-15.23, -6.61, 45.31], [-5.76, -6.1, 45.32], [-4.46, -6.36, 43.06], [-5.34, -3.76, 43.09], [-15.65, -8.96, 43.09], [-14.8, -7.89, 40.87], [-3.55, -5.35, 40.87], [-5.38, -7.37, 40.87], [-4.03, -4.07, 38.67], [-15.19, -6.57, 38.66], [-5.79, -6.15, 38.67], [-4.46, -6.36, 36.46], [-5.34, -3.76, 36.46], [-15.64, -8.92, 36.37], [-14.82, -7.89, 34.01], [-3.57, -5.3, 34.25], [-5.35, -7.36, 34.17]], "relaxed_positions_A": [[-9.04, -2.66, 6.52], [-6.03, -6.17, 8.26], [-6.03, -9.87, 8.26], [-6.03, -2.67, 8.35], [-9.05, -4.46, 10.03], [-9.05, -0.89, 10.04], [-9.05, -8.02, 9.85], [-12.06, -2.68, 11.81], [-12.06, -8.02, 11.69], [-9.05, -6.23, 13.5], [-9.05, -9.81, 13.5], [-9.05, -2.67, 13.5], [-12.06, -4.46, 15.24], [-12.06, -0.89, 15.24], [-12.06, -8.02, 15.24], [-9.05, -2.67, 16.98], [-9.05, -8.02, 16.98], [-6.03, -6.23, 18.72], [-6.03, -9.81, 18.72], [-6.03, -2.67, 18.72], [-9.05, -4.46, 20.46], [-9.05, -0.89, 20.46], [-9.05, -8.02, 20.46], [-12.06, -2.67, 22.2], [-12.06, -8.02, 22.2], [-9.05, -6.23, 23.94], [-9.05, -9.81, 23.94], [-9.05, -2.67, 23.94], [-12.06, -4.46, 25.68], [-12.06, -0.89, 25.68], [-12.06, -8.02, 25.68], [-9.11, -3.09, 27.45], [-9.06, -8.32, 27.62], [-6.17, -6.44, 29.15], [-16.41, -9.84, 28.07], [-6.1, -2.6, 29.02], [-8.85, -4.3, 31.2], [-8.7, -0.81, 31.25], [-8.62, -7.82, 31.92], [-11.83, -8.69, 31.41], [-3.01, -2.66, 6.52], [-12.06, -6.17, 8.26], [-12.06, -9.87, 8.26], [-12.06, -2.67, 8.35], [-3.02, -4.46, 10.03], [-3.02, -0.89, 10.04], [-15.08, -8.02, 9.85], [-6.03, -2.68, 11.81], [-6.03, -8.02, 11.69], [-15.08, -6.23, 13.5], [-15.08, -9.81, 13.5], [-3.02, -2.67, 13.5], [-6.03, -4.46, 15.24], [-6.03, -0.89, 15.24], [-6.03, -8.02, 15.24], [-3.02, -2.67, 16.98], [-15.08, -8.02, 16.98], [-12.06, -6.23, 18.72], [-12.06, -9.81, 18.72], [-12.06, -2.67, 18.72], [-3.02, -4.46, 20.46], [-3.02, -0.89, 20.46], [-15.08, -8.02, 20.46], [-6.03, -2.67, 22.2], [-6.03, -8.02, 22.2], [-15.08, -6.23, 23.94], [-15.08, -9.81, 23.94], [-3.02, -2.67, 23.94], [-6.03, -4.46, 25.68], [-6.03, -0.89, 25.68], [-6.03, -8.02, 25.68], [-2.99, -2.37, 27.5], [-14.64, -6.57, 27.65], [-12.75, -4.93, 30.97], [-12.77, -9.86, 28.53], [-11.98, -2.12, 29.07], [-4.39, -4.61, 31.33], [-2.95, -1.01, 31.1], [-15.04, -7.85, 30.86], [-17.88, -9.81, 31.18], [-11.77, -2.55, 45.46], [-10.91, -5.1, 45.49], [-13.5, -4.59, 45.5], [-12.21, -4.85, 43.23], [-13.08, -2.25, 43.26], [-11.34, -7.45, 43.26], [-10.49, -6.38, 41.04], [-11.29, -3.84, 41.04], [-13.13, -5.86, 41.05], [-11.78, -2.56, 38.88], [-10.9, -5.08, 38.82], [-13.49, -4.64, 38.79], [-12.15, -4.89, 36.52], [-13.05, -2.23, 36.69], [-11.35, -7.51, 36.56], [-10.29, -6.62, 34.41], [-11.23, -4.3, 33.88], [-12.96, -5.97, 34.28], [-4.88, -8.66, 45.46], [-10.05, -0.51, 45.49], [-6.61, -10.7, 45.5], [-11.35, -0.26, 43.23], [-6.19, -8.36, 43.26], [-10.47, -2.87, 43.26], [-9.62, -1.79, 41.04], [-16.46, -9.95, 41.04], [-12.26, -1.28, 41.05], [-4.89, -8.66, 38.8], [-10.06, -0.48, 38.8], [-0.6, -0.04, 38.83], [-11.4, -0.21, 36.55], [-6.16, -8.28, 36.55], [-10.49, -2.88, 36.72], [-10.05, -1.89, 34.51], [-16.61, -9.86, 34.3], [-12.33, -0.83, 33.96], [-7.47, -1.03, 45.46], [-6.6, -3.57, 45.49], [-9.2, -3.06, 45.5], [-7.9, -3.32, 43.23], [-8.77, -0.72, 43.26], [-7.03, -5.92, 43.26], [-6.18, -4.85, 41.04], [-6.98, -2.31, 41.04], [-8.82, -4.33, 41.05], [-7.5, -1.03, 38.84], [-6.6, -3.53, 38.84], [-9.21, -3.11, 38.83], [-7.92, -3.28, 36.59], [-8.85, -0.74, 36.55], [-6.99, -5.85, 36.57], [-6.08, -4.5, 34.47], [-7.56, -2.29, 34.03], [-8.81, -4.35, 34.42], [-12.63, -7.14, 45.46], [-11.77, -9.68, 45.49], [-14.37, -9.17, 45.5], [-13.07, -9.43, 43.23], [-13.94, -6.83, 43.26], [-6.17, -1.34, 43.26], [-5.32, -0.27, 41.04], [-12.15, -8.42, 41.04], [-13.99, -10.44, 41.05], [-12.64, -7.15, 38.8], [-11.76, -9.64, 38.82], [-14.4, -9.22, 38.82], [-13.11, -9.49, 36.59], [-13.94, -6.89, 36.5], [-6.16, -1.33, 36.69], [-5.43, -0.62, 34.44], [-12.24, -8.57, 34.38], [-14.04, -10.51, 34.32], [-9.19, -10.19, 45.46], [-2.29, -2.04, 45.49], [-4.89, -1.54, 45.5], [-3.59, -1.79, 43.23], [-10.49, -9.89, 43.26], [-2.72, -4.39, 43.26], [-1.87, -3.32, 41.04], [-2.67, -0.78, 41.04], [-4.51, -2.81, 41.05], [-9.2, -10.2, 38.82], [-2.28, -2.01, 38.82], [-4.9, -1.58, 38.83], [-3.58, -1.84, 36.58], [-10.54, -9.97, 36.57], [-2.64, -4.38, 36.57], [-13.53, -3.25, 34.5], [-2.68, -0.78, 34.4], [-3.95, -2.82, 34.03], [-8.33, -5.61, 45.46], [-7.46, -8.15, 45.49], [-10.06, -7.65, 45.5], [-8.76, -7.9, 43.23], [-9.63, -5.3, 43.26], [-7.89, -10.5, 43.26], [-7.04, -9.43, 41.04], [-7.84, -6.89, 41.04], [-9.68, -8.92, 41.05], [-8.32, -5.61, 38.82], [-7.46, -8.12, 38.78], [-10.06, -7.69, 38.78], [-8.76, -7.91, 36.49], [-9.6, -5.33, 36.58], [-7.92, -10.5, 36.58], [-7.23, -9.19, 34.43], [-7.63, -6.54, 34.14], [-9.87, -9.27, 34.22], [-4.02, -4.08, 45.46], [-15.21, -6.62, 45.49], [-5.75, -6.12, 45.5], [-4.45, -6.37, 43.23], [-5.32, -3.78, 43.26], [-15.64, -8.98, 43.26], [-14.79, -7.9, 41.04], [-3.54, -5.36, 41.04], [-5.37, -7.39, 41.05], [-3.99, -4.08, 38.84], [-15.18, -6.59, 38.82], [-5.76, -6.16, 38.81], [-4.42, -6.32, 36.58], [-5.33, -3.78, 36.71], [-15.65, -8.91, 36.5], [-14.81, -7.89, 34.09], [-3.46, -5.27, 34.36], [-5.29, -7.17, 34.25]], "largest_force_eV_per_A": 0.05}, "notes_on_the_results": {"warnings": ["K₃Sb's bare levels, and so the dipole, are those of its partly filled plane, and may be far from a real surface's. So may the line-up, where the crystals hardly bond.", "The Fermi level has reached r²SCAN's own conduction band, whose carriers hold it back, so the barriers are less sure. The edges are read just behind the relaxed atoms.", "A negative barrier's size isn't reliable, since the edges were corrected after the charge had settled, and the k-mesh misses the band's extremum. It means that there is little or no barrier, and that the other is about the gap.", "The joined cell has rearranged, moving an atom of K in K₃Sb by 2.3 Å, and another search could end elsewhere."]}, "run_times": ["structure search with the learned potential PET-MAD and D3 (206 atoms): 697 s on 16 vCPUs (AMD EPYC).", "r²SCAN+rVV10 potentials and edges of a bulk crystal in our DFT code (8 atoms): 6 s on 16 vCPUs (AMD EPYC).", "HSE06 band edges of a bulk crystal in our DFT code (8 atoms): 23 s on 16 vCPUs (Intel Xeon).", "r²SCAN+rVV10 relaxation of a slab in our DFT code, 3 runs (80 to 206 atoms): 56 to 1,972 s each on 16 vCPUs (AMD EPYC, Intel Xeon).", "r²SCAN+rVV10 single point of a slab in our DFT code (206 atoms): 1,468 s on 60 vCPUs (Intel Xeon).", "r²SCAN+rVV10 single point of a slab in our DFT code, 2 runs (80 to 126 atoms): 180 to 262 s each on 16 vCPUs (Intel Xeon)."]}